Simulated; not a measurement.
{"material": "P2₁3 CoSi(110) on Pnma LaYO₃(001)", "family": "metals on semiconductors and insulators", "design": {"substrate": "LaYO3", "film": "CoSi", "fit": 1}, "method": "One abrupt interface between two stoichiometric slabs in vacuum, at 0 K, with the film strained to the substrate. Indices are on the axes of each space group's standard setting. Each crystal was relaxed beforehand in r²SCAN+rVV10 in VASP. The learned potential PET-MAD ranked its faces and endings, and with D3 chose the arrangement, and but for magnetic metals and some other magnets set the film's thinning and inner displacements and each slab's far face, which DFT holds as they are. r²SCAN+rVV10 in our DFT code (PAW, 480 eV, dipole correction) relaxed up to 6 Å on each side of the interface, and the same atoms of each slab alone, for up to three pairs of endings. The values are those of the pair with the highest work of separation less the cost of its two cuts, which is the potential's less what the bare slabs gain in DFT. Band edges are those of the unstrained bulk crystals in HSE06, plus any spin–orbit shift from r²SCAN in VASP, lined up by the atoms' potentials in each slab's middle, and followed to the interface along any field there.", "check_against_measurements": {"summary": "The barriers were compared with published measurements on 249 pairs, whatever face was measured and with a pair's two barriers related by its measured gap, and were 0.45 eV off for electrons and 0.53 for holes (root mean square), with the largest misses on wide gaps. Their differences between two substrates under one metal beat predicting none, though for electrons only narrowly without the gaps of over 5 eV, but those between two metals on one substrate didn't: they were 0.44 eV off against 0.38, though 70% of those measured at 0.2 eV or more had the right sign. The works were compared with those of 62 pairs, mostly from liquid drops on ceramics or glass and then raised by 28% (the median by which the solid metals' calculated surface energies exceed their liquids' measured surface tensions), and were 0.76 J/m² too high on average, most of all on nitrides, SiC and diamond, and their differences were worse than predicting none (1.04 against 0.54 J/m²). The dipole is unchecked. Where two metals' barriers were calculated to differ by 0.65 eV or more, the measured difference was typically a third of that, so a ranking of metals is the calculation's, and may not hold in real contacts. The 25 electron barriers that were calculated at 0.6 eV or less, with 1.5 eV or more for holes, were 0.5 eV too low on average. About a fifth of the library was added after this comparison: most of its magnets, ordered alloys and semimetals, every crystal of over 24 atoms, and those with Pr, Nd or a noble gas. Eleven electron barriers with those metals, seven of them Cr's, were then 0.77 eV off, or 0.43 without Cr on BN, which was 2.2 eV too low. Three more were stopped unfinished.", "properties": {"electron barrier": {"bar": "missed, with an error in a change of substrate of 0.63 eV, against a bar of 0.40 and 1.31 for predicting no change", "least_change_taken_as_resolved": "0.65 eV"}, "hole barrier": {"bar": "missed, with an error in a change of substrate of 0.80 eV, against a bar of 0.40 and 1.71 for predicting no change", "least_change_taken_as_resolved": "0.8 eV"}}, "failed": {"a barrier's change between two metals on one substrate": "an error of 0.44 eV, against a bar of 0.40 and 0.38 for predicting no change", "work of separation": "an error in a change of 1.04 J/m², against a bar of 0.45 and 0.54 for predicting no change"}}, "known_limit": "Against measurements of liquid metals on crystals with a gap, this method's works of separation did worse than predicting no change. They are those of ideal, clean faces, and can be many times the measured ones, above all on diamond, SiC and nitrides.", "warnings": ["Nothing tests how far the two crystals would react in time, or whether this interface could be grown. Other faces, endings or oxygen contents can give very different values."], "substrate": {"formula": "LaYO3", "space_group": "Pnma", "lattice_lengths_A": [6.075, 8.487, 5.868], "face": "(001)", "cells_in_the_ending": 1, "outer_planes_before_relaxing": "O₂, O at 0.4 Å, La₂Y₂ at 1.1 Å, O at 1.9 Å", "on_the_relaxed_bare_face": "each element's outermost atom lies at a depth of 0.0 Å for O, 0.5 Å for La and 0.8 Å for Y", "hse06_gap_eV": 6.36, "r2scan_rvv10_gap_without_spin_orbit_coupling_eV": 4.99, "spin_orbit_coupling_included": true, "bare_ionisation_energy_eV": 6.18, "bare_electron_affinity_eV": -0.17}, "film": {"formula": "CoSi", "space_group": "P2_13", "lattice_lengths_A": [4.376, 4.376, 4.376], "face": "(110)", "cells_in_the_ending": 1, "outer_planes_before_relaxing": "Si, CoSi at 0.6 Å, Co₂ at 1.4 Å, CoSi at 2.1 Å", "on_the_relaxed_bare_face": "each element's outermost atom lies at a depth of 0.0 Å for Si and 0.6 Å for Co", "note": "The lattice lengths are the unstrained crystal's, and the bare levels the strained film's.", "bare_work_function_eV": 5.02}, "fit": "2 cells of CoSi(110) on 1 of LaYO₃(001), with [1-10] along [100], in 51.6 Å² and 134 atoms; the film is strained by −1.8% and −3.0% in the plane and +2.1% along its normal", "values": {"electron_barrier_eV": 2.62, "hole_barrier_eV": 3.73, "work_of_separation_J_per_m2": 1.9, "shortest_distance_across_A": 1.73, "interface_dipole_eV": 2.58}, "standard_errors": {}, "definitions": {"electron_barrier_eV": "The substrate's conduction edge less the Fermi level.", "hole_barrier_eV": "The Fermi level less the substrate's valence edge.", "work_of_separation_J_per_m2": "The energy to part the interface into two relaxed slabs, with the film still strained.", "shortest_distance_across_A": "The shortest distance between an atom of the substrate and one of the film.", "interface_dipole_eV": "How far joining raises the film's levels against the substrate's, from where a common vacuum level puts them."}, "search": ["the learned potential PET-MAD, with D3's dispersion, relaxed 32 placings, and has a work of separation of 2.04 J/m² for this one", "LaYO₃ ends, before relaxing and in one cell of its face, in O₂, O at 0.4 Å, La₂Y₂ at 1.1 Å, O at 1.9 Å", "CoSi ends, before relaxing and in one cell of its face, in Si, CoSi at 0.6 Å, Co₂ at 1.4 Å, CoSi at 2.1 Å", "CoSi is chiral, and the search may have laid it in either hand"], "other_endings": [], "bonding": "shortest distance across 1.73 Å (Si–O, the film's atom first); contacts within 1.17 times their covalent radii and 0.7 Å of both atoms' shortest: Si–O 5.8 per nm² at 1.73–1.74 Å, Si–Y 1.9 per nm² at 3.03 Å, Si–La 1.9 per nm² at 3.10 Å, Co–Y 3.9 per nm² at 3.25–3.38 Å, Co–La 7.8 per nm² at 3.38–3.61 Å", "structure": {"cell_A": [[6.075, 0.0, 0.0], [0.0, 8.487, 0.0], [0.0, 0.0, 46.08]], "symbols": "O O O La Y Y La O O O O O O La Y Y La O O O O O O La Y Y La O O O O O O La Y Y La O O O O O O La Y Y La O O O O O O La Y Y La O O O O O O La Y Y La O O O Si Co Si Co Co Co Si Si Si Co Si Co Co Co Si Si Si Co Si Co Co Co Si Si Si Co Si Co Co Co Si Si Si Co Si Co Co Co Si Si Si Co Si Co Co Co Si Si Si Co Si Co Co Co Si Si Si Co Si Co Co Co Si Si", "substrate_atoms": 70, "positions_from_the_learned_potential_A": [[2.26, 4.06, 6.71], [2.26, 0.18, 6.7], [0.55, 6.37, 7.12], [3.26, 2.12, 7.41], [0.22, 8.47, 7.57], [0.23, 4.27, 7.57], [2.94, 6.37, 7.23], [5.65, 2.12, 7.71], [4.31, 4.89, 8.6], [4.3, 7.84, 8.6], [1.01, 4.53, 9.52], [1.01, 8.21, 9.52], [2.72, 2.12, 9.65], [5.75, 6.36, 10.29], [3.07, 8.47, 10.38], [3.07, 4.26, 10.38], [0.36, 2.12, 10.56], [3.39, 6.37, 11.17], [4.9, 3.66, 11.54], [4.9, 0.59, 11.54], [1.86, 3.66, 12.22], [1.86, 0.59, 12.22], [0.36, 6.37, 12.58], [3.34, 2.12, 13.25], [0.0, 0.0, 13.35], [0.0, 4.24, 13.35], [2.74, 6.37, 13.44], [5.71, 2.12, 14.11], [4.22, 4.83, 14.47], [4.22, 7.9, 14.47], [1.18, 4.83, 15.16], [1.18, 7.9, 15.16], [2.67, 2.12, 15.52], [5.77, 6.37, 16.19], [3.04, 0.0, 16.28], [3.04, 4.24, 16.28], [0.3, 2.12, 16.37], [3.4, 6.37, 17.04], [4.9, 3.66, 17.41], [4.9, 0.59, 17.41], [1.86, 3.66, 18.09], [1.86, 0.59, 18.09], [0.36, 6.37, 18.45], [3.34, 2.12, 19.12], [0.0, 0.0, 19.22], [0.0, 4.24, 19.22], [2.74, 6.37, 19.31], [5.71, 2.12, 19.98], [4.22, 4.83, 20.34], [4.22, 7.9, 20.34], [1.21, 4.9, 20.99], [1.2, 7.92, 21.01], [2.65, 2.12, 21.4], [5.77, 6.44, 22.02], [3.04, 0.04, 22.12], [2.99, 4.23, 22.14], [0.23, 2.06, 22.28], [3.39, 6.34, 22.88], [4.66, 3.37, 23.51], [5.06, 0.27, 23.15], [1.54, 3.61, 23.78], [1.82, 0.44, 23.98], [0.33, 6.3, 24.37], [2.93, 2.33, 25.13], [5.98, 8.37, 25.12], [5.94, 4.24, 25.14], [2.74, 6.7, 25.07], [0.28, 2.02, 25.79], [3.82, 4.7, 25.82], [3.91, 0.2, 25.88], [5.26, 3.58, 39.38], [4.71, 1.47, 38.78], [2.86, 2.71, 38.85], [2.4, 4.8, 38.13], [0.79, 2.7, 37.95], [4.5, 3.58, 37.21], [0.28, 4.86, 37.42], [3.85, 1.42, 36.68], [2.31, 3.53, 36.32], [1.69, 1.45, 35.7], [5.95, 2.73, 35.74], [5.37, 4.81, 35.05], [3.84, 2.69, 34.79], [1.44, 3.57, 34.15], [3.28, 4.86, 34.14], [0.81, 1.42, 33.57], [5.37, 3.54, 33.17], [4.73, 1.46, 32.58], [2.9, 2.73, 32.59], [2.33, 4.81, 31.95], [0.81, 2.69, 31.7], [4.49, 3.57, 31.03], [0.23, 4.86, 31.02], [3.87, 1.41, 30.4], [2.37, 3.54, 30.06], [1.67, 1.48, 29.51], [5.89, 2.75, 29.35], [5.41, 4.82, 28.75], [3.79, 2.59, 28.5], [1.54, 3.65, 28.02], [3.51, 4.72, 27.52], [0.77, 1.58, 27.38], [5.26, 7.82, 39.38], [4.71, 5.72, 38.78], [2.86, 6.96, 38.85], [2.4, 0.55, 38.13], [0.79, 6.94, 37.95], [4.5, 7.82, 37.21], [0.28, 0.62, 37.42], [3.85, 5.66, 36.68], [2.31, 7.78, 36.32], [1.69, 5.69, 35.7], [5.95, 6.97, 35.74], [5.37, 0.56, 35.05], [3.84, 6.94, 34.79], [1.44, 7.82, 34.15], [3.28, 0.61, 34.14], [0.81, 5.66, 33.57], [5.37, 7.79, 33.17], [4.73, 5.7, 32.58], [2.9, 6.98, 32.58], [2.34, 0.57, 31.94], [0.81, 6.94, 31.71], [4.49, 7.82, 31.03], [0.24, 0.61, 31.0], [3.86, 5.65, 30.41], [2.34, 7.82, 30.02], [1.66, 5.73, 29.58], [5.88, 6.98, 29.34], [5.4, 0.57, 28.79], [3.76, 6.83, 28.54], [1.48, 7.95, 27.9], [3.52, 0.43, 27.56], [0.99, 5.76, 27.46]], "relaxed_positions_A": [[2.26, 4.06, 6.71], [2.26, 0.18, 6.7], [0.55, 6.37, 7.12], [3.26, 2.12, 7.41], [0.22, 8.47, 7.57], [0.23, 4.27, 7.57], [2.94, 6.37, 7.23], [5.65, 2.12, 7.71], [4.31, 4.89, 8.6], [4.3, 7.84, 8.6], [1.01, 4.53, 9.52], [1.01, 8.21, 9.52], [2.72, 2.12, 9.65], [5.75, 6.36, 10.29], [3.07, 8.47, 10.38], [3.07, 4.26, 10.38], [0.36, 2.12, 10.56], [3.39, 6.37, 11.17], [4.9, 3.66, 11.54], [4.9, 0.59, 11.54], [1.86, 3.66, 12.22], [1.86, 0.59, 12.22], [0.36, 6.37, 12.58], [3.34, 2.12, 13.25], [0.0, 0.0, 13.35], [0.0, 4.24, 13.35], [2.74, 6.37, 13.44], [5.71, 2.12, 14.11], [4.22, 4.83, 14.47], [4.22, 7.9, 14.47], [1.18, 4.83, 15.16], [1.18, 7.9, 15.16], [2.67, 2.12, 15.52], [5.77, 6.37, 16.19], [3.04, 0.0, 16.28], [3.04, 4.24, 16.28], [0.3, 2.12, 16.37], [3.4, 6.37, 17.04], [4.9, 3.66, 17.41], [4.9, 0.59, 17.41], [1.86, 3.66, 18.09], [1.86, 0.59, 18.09], [0.36, 6.37, 18.45], [3.34, 2.12, 19.12], [0.0, 0.0, 19.22], [0.0, 4.24, 19.22], [2.74, 6.37, 19.31], [5.71, 2.12, 19.98], [4.22, 4.83, 20.34], [4.22, 7.9, 20.34], [1.2, 4.88, 20.99], [1.21, 7.92, 21.0], [2.67, 2.12, 21.39], [5.78, 6.44, 22.03], [3.05, 0.04, 22.13], [3.0, 4.23, 22.15], [0.25, 2.06, 22.27], [3.37, 6.35, 22.88], [4.7, 3.42, 23.47], [5.06, 0.28, 23.16], [1.58, 3.61, 23.79], [1.82, 0.47, 23.96], [0.3, 6.3, 24.36], [2.97, 2.32, 25.13], [6.0, 8.38, 25.11], [5.96, 4.23, 25.13], [2.75, 6.66, 25.09], [0.22, 2.02, 25.8], [3.86, 4.65, 25.84], [3.93, 0.16, 25.89], [5.25, 3.58, 39.45], [4.7, 1.48, 38.85], [2.85, 2.71, 38.92], [2.39, 4.8, 38.2], [0.78, 2.7, 38.02], [4.49, 3.58, 37.28], [0.27, 4.86, 37.49], [3.84, 1.42, 36.75], [2.3, 3.53, 36.39], [1.68, 1.45, 35.77], [5.94, 2.73, 35.81], [5.36, 4.81, 35.12], [3.83, 2.69, 34.87], [1.43, 3.58, 34.22], [3.27, 4.86, 34.21], [0.8, 1.42, 33.64], [5.36, 3.54, 33.24], [4.71, 1.46, 32.62], [2.88, 2.74, 32.64], [2.32, 4.82, 32.01], [0.79, 2.68, 31.73], [4.47, 3.57, 31.06], [0.23, 4.85, 31.07], [3.85, 1.41, 30.44], [2.35, 3.55, 30.08], [1.66, 1.48, 29.52], [5.87, 2.75, 29.41], [5.41, 4.81, 28.79], [3.78, 2.56, 28.5], [1.53, 3.66, 28.03], [3.53, 4.71, 27.54], [0.75, 1.61, 27.39], [5.25, 7.83, 39.45], [4.7, 5.72, 38.85], [2.85, 6.96, 38.92], [2.39, 0.55, 38.2], [0.78, 6.95, 38.02], [4.49, 7.82, 37.28], [0.27, 0.62, 37.49], [3.84, 5.66, 36.75], [2.3, 7.78, 36.39], [1.68, 5.7, 35.77], [5.94, 6.98, 35.81], [5.36, 0.56, 35.12], [3.83, 6.94, 34.87], [1.43, 7.82, 34.22], [3.27, 0.62, 34.21], [0.8, 5.66, 33.64], [5.36, 7.79, 33.24], [4.71, 5.7, 32.62], [2.88, 6.99, 32.64], [2.33, 0.58, 32.0], [0.79, 6.93, 31.75], [4.47, 7.82, 31.06], [0.24, 0.61, 31.05], [3.85, 5.65, 30.45], [2.33, 7.82, 30.06], [1.65, 5.74, 29.6], [5.87, 6.99, 29.38], [5.39, 0.57, 28.83], [3.74, 6.8, 28.56], [1.47, 7.96, 27.94], [3.53, 0.41, 27.56], [0.99, 5.77, 27.49]], "largest_force_eV_per_A": 0.03}, "run_times": ["structure search with the learned potential PET-MAD and D3 (134 atoms): 341 s on 16 vCPUs (AMD EPYC).", "r²SCAN+rVV10 potentials and edges of a bulk crystal in our DFT code (20 atoms): 8 s on 16 vCPUs (AMD EPYC).", "HSE06 band edges of a bulk crystal in our DFT code (20 atoms): 29 s on 60 vCPUs (AMD EPYC).", "r²SCAN+rVV10 relaxation of a slab in our DFT code, 3 runs (64 to 134 atoms): 109 to 776 s each on 16 vCPUs (Intel Xeon).", "r²SCAN+rVV10 single point of a slab in our DFT code, 3 runs (64 to 134 atoms): 75 to 383 s each on 16 vCPUs (Intel Xeon)."]}